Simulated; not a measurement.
{"series": "Thermal ALD from Ir(acac)3 and AlH3(N(CH3)3)", "what_changes": "the film or its face", "about": "These values are gathered from the members' own records, and the series may have further members that aren't given here. A pair of members is compared in the methods that have both. The methods disagree on it if two put it in opposite orders, each by more than any stated margin, and it's otherwise too close to tell if one is within that margin. Signs are counted likewise. A percentage is null where the mean size is within the margin. Agreement between methods doesn't show that they're right.", "quantities": [{"quantity": "the lowest temperature at which one dose of the precursor by itself leaves a C atom a nm² in broken ligands, in K", "methods_and_checks": ["Our own mean-field simulations of thermal ALD on one face of the film, every 25 °C from 50 to 650 °C, with rate constants from plane-wave DFT: rev-vdW-DF2's structures and vibrations, and each functional's single points. Doses are 10 Pa of the precursor for 2 s and 100 Pa of each co-reactant for 10 s. optB88-vdW is close kin to rev-vdW-DF2, and RPBE has no dispersion, which can give a molecule a false barrier to landing. The model has only the film's own surface and buries free carbon only where a quantity says so, so it can miss the decomposition that ends a real window. It assumes that by-products never return, so that an uphill cycle can run, that a dose of Si or B limits itself, and that just one layer of a compound film can react in a cycle, and mixes freely. It also assumes that H and a co-reactant's own species don't crowd the precursor's, though in DFT's layers they do. Many windows rest on that, so a note gives rev-vdW-DF2's value with shared crowding where it differs. Each cycle has its own list of steps, whose choice can change a carbon-bearing precursor's growth hundreds of times, and decide whether there is any. A full layer can jam, since a step's products need their whole size in it, which can give a false lack of growth. Growth can be very sensitive to those sizes: making one residue 7% smaller cut one cycle's a hundredfold, and giving fragments that differ only in H their own sizes, in place of one, moved some onsets by over 200 K, in several functionals alike. Growth counts as the film's where it's near its composition, the precursor doesn't go on depositing with its residues, and no one foreign solid stays favoured, with over one atom a nm² of its foreign elements on the face, through all the doses (in unlimited growth, the precursor's) of the last cycle, or of most of the last ones where they swing. One usually is after some dose, so a real film may be impure. Growth doesn't count as self-limited where a longer dose of the precursor, or of a co-reactant with Al or Zn, was found to raise the deposit steeply, to several layers. All four functionals put every checked deposition from a halide, a carbonyl or RuO4 too far uphill, by about half of its enthalpy's mean size, so a lack of growth, or etching, may be false even where they agree. This model missed our pass mark against published processes (70% of each outcome right, and temperatures within 50 K, better than guessing their median and 75% in order). So did an earlier version, whose cases guided its changes. It ran at its own doses, on flat faces, and is fitted to no case, but wasn't built blind to any. Growth counted, self-limited or not, at any temperature that the paper tried, unless one foreign solid stayed favoured. The figures are rev-vdW-DF2's. Its new cases are too few for a pass. Of 6 processes that grew the metal, it grew it in 3, but all of those are just old cases with one more dose. In 6 that grew an oxide or a nitride, it grew no metal, but nothing else either. For 7 precursors, its temperatures of decomposition were a mean 219 K from the published ones (42% of the absolute temperature; +162 K with its sign), or 120 K (23%; +40 K) if their carbon can become graphite, against 85 K for guessing their median. Many of the published ones are only upper bounds, and one is disputed. On the old cases, which are no test of the changes, it grew the metal in 19 of the 24 that did (RPBE in 4, and rev-vdW-DF2 in 2 if every adsorbate crowds every other), and wrongly in 3 of the 11 that didn't. It was off by 78 K (16%; +58 K) in 18 lowest reported temperatures of growth, against 47 K for guessing, and by 267 K (50%; +255 K) in 8 of decomposition, or 126 K (24%; +37 K) with graphite, against 86 K. Temperatures outside 50 to 650 °C count as those ends, and without graphite 9 of the 15 precursors didn't decompose below 650 °C. Most of the processes that grew the metal burn the ligands of Ru, Rh or Ir, and none confirms the model's growth from a chloride, or of a silicide or an aluminide. The model also missed our pass mark on published processes for Co, Cu, Ni, Pt, W and four nitrides, with no silicide or aluminide among them. They were listed beforehand, but the model was then changed after runs on closely related cycles, and a few weren't calculated. In rev-vdW-DF2 it grew the metal in 13 of 15 that did (7 if every adsorbate crowds every other, and 4 in RPBE), though two of those were only a Cu precursor's own decomposition. The count stayed at 13 until more of nitrogen's steps were added, which made it 14, but that came after these results had been seen, so the gain is no test. It grew the metal in just 2 of 12 more that had been set aside as poorer tests. It grew a conducting nitride in 2 of 10 that did, and only from 450 °C. Of 28 that gave an oxide, another nitride or nothing, it wrongly grew the conductor in 11 (4 with that crowding), and nothing in 14. With O₂ or O₃ as the only co-reactant, all 12 processes of Co, Cu, Ni and W really gave oxides, but it gave the metal in 7. It was off by a mean 122 K (23% of the absolute temperature; +89 K with its sign) in 11 lowest reported temperatures of growth, most of all on the nitrides, against 79 K for guessing their median. In 11 temperatures of decomposition, many only bounds and none on Cu or Ni, it was off by 264 K (51%; +264 K), or 135 K (26%; +84 K) with graphite, against 66 K. Those figures count as 650 °C the 2 that didn't grow below that, and the 7 that didn't decompose (1 with graphite)."], "members": [{"member": "Ir(111)", "note": "None up to 923 K in RPBE. Perhaps lower in rev-vdW-DF2, r²SCAN+rVV10 and optB88-vdW. The precursor's carbon has no sink in the model's main runs, so any that stays shuts the face, and limits the growth by assumption. A lack of deposition by the precursor alone, or a window's upper end, is therefore no sign that it's stable. In the other limit, if its carbon can also become graphite with no barrier, which may be too easy, the precursor alone first goes on depositing at 225 °C in rev-vdW-DF2. Only bare C atoms and chains become graphite, so any other fragments can jam the face, and delay that by over 100 K.", "rev-vdW-DF2": 323.0, "r²SCAN+rVV10": 323.0, "optB88-vdW": 323.0}, {"member": "IrAl(110)", "note": "None up to 923 K in RPBE. Perhaps lower in rev-vdW-DF2, r²SCAN+rVV10 and optB88-vdW. The precursor's carbon has no sink in the model's main runs, so any that stays shuts the face, and limits the growth by assumption. A lack of deposition by the precursor alone, or a window's upper end, is therefore no sign that it's stable. In the other limit, if its carbon can also become graphite with no barrier, which may be too easy, the precursor alone still stops up to 650 °C in rev-vdW-DF2. Other residues, or fragments that don't reach bare C, can still shut the face, so that is no sign of stability either.", "rev-vdW-DF2": 323.0, "r²SCAN+rVV10": 323.0, "optB88-vdW": 323.0}], "agreement": {"margin": 25.0, "all methods": {"on_each_member's_sign": {"agree": 2, "disagree": 0}, "on_each_pair's_order": {"agree": 0, "disagree": 0, "too_close_to_tell": 1}}, "r²SCAN+rVV10 against rev-vdW-DF2": {"on_each_member's_sign": {"agree": 2, "disagree": 0}, "on_each_pair's_order": {"agree": 0, "disagree": 0, "too_close_to_tell": 1}, "mean_difference": 0.0, "mean_absolute_difference_as_percent_of_the_mean_size": 0.0, "mean_absolute_difference_in_changes_between_members_as_percent_of_their_mean_size": null}, "optB88-vdW against rev-vdW-DF2": {"on_each_member's_sign": {"agree": 2, "disagree": 0}, "on_each_pair's_order": {"agree": 0, "disagree": 0, "too_close_to_tell": 1}, "mean_difference": 0.0, "mean_absolute_difference_as_percent_of_the_mean_size": 0.0, "mean_absolute_difference_in_changes_between_members_as_percent_of_their_mean_size": null}}}, {"quantity": "the width of the film's window of self-limited growth up to 400 °C, in K (25 for each temperature in it)", "methods_and_checks": ["Our own mean-field simulations of thermal ALD on one face of the film, every 25 °C from 50 to 650 °C, with rate constants from plane-wave DFT: rev-vdW-DF2's structures and vibrations, and each functional's single points. Doses are 10 Pa of the precursor for 2 s and 100 Pa of each co-reactant for 10 s. optB88-vdW is close kin to rev-vdW-DF2, and RPBE has no dispersion, which can give a molecule a false barrier to landing. The model has only the film's own surface and buries free carbon only where a quantity says so, so it can miss the decomposition that ends a real window. It assumes that by-products never return, so that an uphill cycle can run, that a dose of Si or B limits itself, and that just one layer of a compound film can react in a cycle, and mixes freely. It also assumes that H and a co-reactant's own species don't crowd the precursor's, though in DFT's layers they do. Many windows rest on that, so a note gives rev-vdW-DF2's value with shared crowding where it differs. Each cycle has its own list of steps, whose choice can change a carbon-bearing precursor's growth hundreds of times, and decide whether there is any. A full layer can jam, since a step's products need their whole size in it, which can give a false lack of growth. Growth can be very sensitive to those sizes: making one residue 7% smaller cut one cycle's a hundredfold, and giving fragments that differ only in H their own sizes, in place of one, moved some onsets by over 200 K, in several functionals alike. Growth counts as the film's where it's near its composition, the precursor doesn't go on depositing with its residues, and no one foreign solid stays favoured, with over one atom a nm² of its foreign elements on the face, through all the doses (in unlimited growth, the precursor's) of the last cycle, or of most of the last ones where they swing. One usually is after some dose, so a real film may be impure. Growth doesn't count as self-limited where a longer dose of the precursor, or of a co-reactant with Al or Zn, was found to raise the deposit steeply, to several layers. All four functionals put every checked deposition from a halide, a carbonyl or RuO4 too far uphill, by about half of its enthalpy's mean size, so a lack of growth, or etching, may be false even where they agree. This model missed our pass mark against published processes (70% of each outcome right, and temperatures within 50 K, better than guessing their median and 75% in order). So did an earlier version, whose cases guided its changes. It ran at its own doses, on flat faces, and is fitted to no case, but wasn't built blind to any. Growth counted, self-limited or not, at any temperature that the paper tried, unless one foreign solid stayed favoured. The figures are rev-vdW-DF2's. Its new cases are too few for a pass. Of 6 processes that grew the metal, it grew it in 3, but all of those are just old cases with one more dose. In 6 that grew an oxide or a nitride, it grew no metal, but nothing else either. For 7 precursors, its temperatures of decomposition were a mean 219 K from the published ones (42% of the absolute temperature; +162 K with its sign), or 120 K (23%; +40 K) if their carbon can become graphite, against 85 K for guessing their median. Many of the published ones are only upper bounds, and one is disputed. On the old cases, which are no test of the changes, it grew the metal in 19 of the 24 that did (RPBE in 4, and rev-vdW-DF2 in 2 if every adsorbate crowds every other), and wrongly in 3 of the 11 that didn't. It was off by 78 K (16%; +58 K) in 18 lowest reported temperatures of growth, against 47 K for guessing, and by 267 K (50%; +255 K) in 8 of decomposition, or 126 K (24%; +37 K) with graphite, against 86 K. Temperatures outside 50 to 650 °C count as those ends, and without graphite 9 of the 15 precursors didn't decompose below 650 °C. Most of the processes that grew the metal burn the ligands of Ru, Rh or Ir, and none confirms the model's growth from a chloride, or of a silicide or an aluminide. The model also missed our pass mark on published processes for Co, Cu, Ni, Pt, W and four nitrides, with no silicide or aluminide among them. They were listed beforehand, but the model was then changed after runs on closely related cycles, and a few weren't calculated. In rev-vdW-DF2 it grew the metal in 13 of 15 that did (7 if every adsorbate crowds every other, and 4 in RPBE), though two of those were only a Cu precursor's own decomposition. The count stayed at 13 until more of nitrogen's steps were added, which made it 14, but that came after these results had been seen, so the gain is no test. It grew the metal in just 2 of 12 more that had been set aside as poorer tests. It grew a conducting nitride in 2 of 10 that did, and only from 450 °C. Of 28 that gave an oxide, another nitride or nothing, it wrongly grew the conductor in 11 (4 with that crowding), and nothing in 14. With O₂ or O₃ as the only co-reactant, all 12 processes of Co, Cu, Ni and W really gave oxides, but it gave the metal in 7. It was off by a mean 122 K (23% of the absolute temperature; +89 K with its sign) in 11 lowest reported temperatures of growth, most of all on the nitrides, against 79 K for guessing their median. In 11 temperatures of decomposition, many only bounds and none on Cu or Ni, it was off by 264 K (51%; +264 K), or 135 K (26%; +84 K) with graphite, against 66 K. Those figures count as 650 °C the 2 that didn't grow below that, and the 7 that didn't decompose (1 with graphite)."], "members": [{"member": "Ir(111)", "note": "The precursor's carbon has no sink in the model's main runs, so any that stays shuts the face, and limits the growth by assumption. A lack of deposition by the precursor alone, or a window's upper end, is therefore no sign that it's stable. In the other limit, if its carbon can also become graphite with no barrier, which may be too easy, the precursor alone first goes on depositing at 225 °C in rev-vdW-DF2. Only bare C atoms and chains become graphite, so any other fragments can jam the face, and delay that by over 100 K.", "rev-vdW-DF2": 0.0, "r²SCAN+rVV10": 0.0, "optB88-vdW": 0.0, "RPBE": 0.0}, {"member": "IrAl(110)", "note": "The precursor's carbon has no sink in the model's main runs, so any that stays shuts the face, and limits the growth by assumption. A lack of deposition by the precursor alone, or a window's upper end, is therefore no sign that it's stable. In the other limit, if its carbon can also become graphite with no barrier, which may be too easy, the precursor alone still stops up to 650 °C in rev-vdW-DF2. Other residues, or fragments that don't reach bare C, can still shut the face, so that is no sign of stability either.", "rev-vdW-DF2": 0.0, "r²SCAN+rVV10": 0.0, "optB88-vdW": 0.0, "RPBE": 0.0}], "agreement": {"margin": 25.0, "all methods but RPBE": {"on_each_member's_sign": {"agree": 0, "disagree": 0, "too_close_to_tell": 2}, "on_each_pair's_order": {"agree": 0, "disagree": 0, "too_close_to_tell": 1}}, "all methods": {"on_each_member's_sign": {"agree": 0, "disagree": 0, "too_close_to_tell": 2}, "on_each_pair's_order": {"agree": 0, "disagree": 0, "too_close_to_tell": 1}}, "r²SCAN+rVV10 against rev-vdW-DF2": {"on_each_member's_sign": {"agree": 0, "disagree": 0, "too_close_to_tell": 2}, "on_each_pair's_order": {"agree": 0, "disagree": 0, "too_close_to_tell": 1}, "mean_difference": 0.0, "mean_absolute_difference_as_percent_of_the_mean_size": null, "mean_absolute_difference_in_changes_between_members_as_percent_of_their_mean_size": null}, "optB88-vdW against rev-vdW-DF2": {"on_each_member's_sign": {"agree": 0, "disagree": 0, "too_close_to_tell": 2}, "on_each_pair's_order": {"agree": 0, "disagree": 0, "too_close_to_tell": 1}, "mean_difference": 0.0, "mean_absolute_difference_as_percent_of_the_mean_size": null, "mean_absolute_difference_in_changes_between_members_as_percent_of_their_mean_size": null}, "RPBE against rev-vdW-DF2": {"on_each_member's_sign": {"agree": 0, "disagree": 0, "too_close_to_tell": 2}, "on_each_pair's_order": {"agree": 0, "disagree": 0, "too_close_to_tell": 1}, "mean_difference": 0.0, "mean_absolute_difference_as_percent_of_the_mean_size": null, "mean_absolute_difference_in_changes_between_members_as_percent_of_their_mean_size": null}}}]}